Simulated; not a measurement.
{"formula": "Y3Pd8Ag", "space_group": "R3m", "property": "Bader charges", "method": {"name": "r²SCAN, with Bader's analysis of the density", "program": "our DFT code", "known_error": "In our tests on over 100 crystals, our DFT code's and VASP's mean charges of an element differed by 0.01 e in the median, and by about 0.3 e at most, in perchlorates, where our DFT code's match a calculation with all the electrons."}, "notes": ["Sites are numbered by element in the order of the structure's list, and are given only where an element's atoms differ by 0.05 e or more.", "A Bader charge is not an oxidation state: in a salt it's usually smaller, and in an alloy it also counts how the atoms share the space.", "Our own script averages the atoms' charges, and gives any maximum of the density on a bond between two like atoms of a non-metal or metalloid to those atoms.", "Electrons between the atoms, as in an electride, count as an atom's unless the density has a maximum there."], "structure": {"cell": {"a": 5.352, "c": 26.372}, "sites": [["Y", "3a", 0, 0, 0], ["Y", "3a", 0, 0, 0.1311], ["Y", "3a", 0, 0, 0.5208], ["Pd", "3a", 0, 0, 0.321], ["Pd", "3a", 0, 0, 0.8209], ["Pd", "9b", 0.1664, 0.8336, 0.405], ["Pd", "9b", 0.1682, 0.8318, 0.9037], ["Ag", "3a", 0, 0, 0.6393]], "relaxed_in": "r²SCAN", "starting_structure": "a guess, made by putting other elements into a known structure and scaling its cell"}, "values": {"mean_charges_e": {"Y": 1.75, "Pd": -0.63, "Ag": -0.21}, "charges_of_unlike_sites_e": {"Y1": 1.78, "Y2": 1.73, "Y3": 1.73, "Pd1": -0.5, "Pd2": -0.73, "Pd3": -0.64, "Pd4": -0.63}, "mean_basin_volumes_Å3": {"Y": 15.3, "Pd": 19.0, "Ag": 20.1}}, "ground_state": {"method": "r²SCAN", "program": "our DFT code", "energy_above_hull_meV_per_atom": 126, "magnetic_order": "none"}, "run_times": {"this_property": ["Our DFT code, r²SCAN single point with Bader charges (12 atoms, 500 k-points): 45 s on 4 vCPUs (AMD EPYC)."]}}